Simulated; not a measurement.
{"series": "Core-level shifts of F in monoclinic ZrO₂", "what_changes": "its site, its partner and the charge", "about": "These values are gathered from the members' own records, and the series may have further members that aren't given here. A pair of members is compared in the methods that have both. The methods disagree on it if two put it in opposite orders, each by more than any stated margin, and it's otherwise too close to tell if one is within that margin. Signs are counted likewise. A percentage is null where the mean size is within the margin. Agreement between methods doesn't show that they're right.", "quantities": [{"quantity": "its F 1s shift, against the line of F_O(+1) in the same crystal, in eV", "methods_and_checks": ["Each is a ΔSCF shift in VASP, with a whole core hole, on r²SCAN's structure in a cell of 144 sites, and is positive for a higher binding energy. A small v is a vacancy. This method missed its lab check: r²SCAN's shifts of hosts' atoms were a mean 56% off those measured for the same bonds at surfaces, at interfaces and in films, mostly too large at charged defects and too small at neutral ones, and its shifts of guests were 89% off. That of Si–H in silicon had the wrong sign, and no metal's line was checked."], "members": [{"member": "Al_Zr–F_O(0)", "note": "The F has 2 Zr at 2.20 to 2.27 Å, 1 Al at 2.36 Å and 5 O at 2.61 to 2.80 Å. The site of O that holds F is of kind 2 of 2, which has 3 Zr at 2.05 to 2.16 Å in the perfect crystal.", "r²SCAN": -1.01, "HSE06": -1.07, "PBEsol": -0.98}, {"member": "Al_Zr–F_i(-2)", "note": "The F has 3 Zr at 2.16 to 2.45 Å, 7 O at 2.39 to 2.77 Å and 1 Al at 2.74 Å. The empty site of O is of kind 2 of 2, which has 3 Zr at 2.05 to 2.16 Å in the perfect crystal.", "r²SCAN": -1.8, "HSE06": -1.88, "PBEsol": -1.7}, {"member": "C_O–F_O(-1)", "note": "The F has 3 Zr at 2.11 to 2.35 Å, 3 O at 2.56 to 2.71 Å and 1 C at 2.61 Å. The site of O that holds C is of kind 1 of 2, which has 4 Zr at 2.15 to 2.27 Å in the perfect crystal. The site of O that holds F is of kind 2 of 2, which has 3 Zr at 2.05 to 2.16 Å in the perfect crystal.", "r²SCAN": -0.82, "HSE06": -0.87, "PBEsol": -0.77}, {"member": "Ca_Zr–F_O(-1)", "note": "The F has 2 Zr at 2.11 to 2.24 Å, 1 Ca at 2.24 Å and 2 O at 2.50 to 2.63 Å. The site of O that holds F is of kind 2 of 2, which has 3 Zr at 2.05 to 2.16 Å in the perfect crystal.", "r²SCAN": -0.72, "HSE06": -0.75, "PBEsol": -0.68}, {"member": "Ca_Zr–F_i(-3)", "note": "The F has 2 Zr at 2.23 to 2.24 Å, 7 O at 2.38 to 2.75 Å and 1 Ca at 2.47 Å.", "r²SCAN": -2.31, "HSE06": -2.41, "PBEsol": -2.2}, {"member": "Cl_O–F_O(+2)", "note": "The F has 3 Zr at 2.16 to 2.43 Å, 4 O at 2.54 to 2.63 Å and 1 Cl at 2.71 Å. The site of O that holds Cl is of kind 2 of 2, which has 3 Zr at 2.05 to 2.16 Å in the perfect crystal. The site of O that holds F is of kind 2 of 2, which has 3 Zr at 2.05 to 2.16 Å in the perfect crystal.", "r²SCAN": -0.12, "HSE06": -0.12, "PBEsol": -0.12}, {"member": "Cl_O–F_O(0)", "note": "The F has 3 Zr at 2.16 to 2.32 Å, 5 O at 2.51 to 2.74 Å and 1 Cl at 2.59 Å. The site of O that holds Cl is of kind 2 of 2, which has 3 Zr at 2.05 to 2.16 Å in the perfect crystal. The site of O that holds F is of kind 2 of 2, which has 3 Zr at 2.05 to 2.16 Å in the perfect crystal.", "r²SCAN": -0.58, "HSE06": -0.69, "PBEsol": -0.49}, {"member": "Cl_O–F_i(+2)", "note": "The F has 3 Zr at 2.21 to 2.38 Å, 5 O at 2.42 to 2.66 Å and 1 Cl at 2.53 Å. The site of O that holds F is of kind 2 of 2, which has 3 Zr at 2.05 to 2.16 Å in the perfect crystal.", "r²SCAN": -0.71, "HSE06": -0.71, "PBEsol": -0.68}, {"member": "Cl_O–F_i(0)", "note": "The F has 3 Zr at 2.19 to 2.51 Å, 6 O at 2.30 to 2.80 Å and 1 Cl at 2.54 Å. The empty site of O is of kind 2 of 2, which has 3 Zr at 2.05 to 2.16 Å in the perfect crystal.", "r²SCAN": -1.8, "HSE06": -1.85, "PBEsol": -1.72}, {"member": "F_O–F_i(0), its first F", "note": "The F has 1 F at 2.24 Å, 3 Zr at 2.27 to 2.44 Å and 7 O at 2.39 to 2.87 Å. The site of O that holds F is of kind 2 of 2, which has 3 Zr at 2.05 to 2.16 Å in the perfect crystal.", "r²SCAN": -1.62, "HSE06": -1.68, "PBEsol": -1.55}, {"member": "F_O–F_i(0), its second F", "note": "The F has 3 Zr at 2.20 to 2.35 Å, 1 F at 2.24 Å and 5 O at 2.39 to 2.63 Å. The site of O that holds F is of kind 2 of 2, which has 3 Zr at 2.05 to 2.16 Å in the perfect crystal.", "r²SCAN": -1.03, "HSE06": -1.06, "PBEsol": -0.98}, {"member": "F_O–Ga_Zr(-2)", "note": "The F has 2 Zr at 2.07 to 2.21 Å, 1 Ga at 2.34 Å and 1 O at 2.46 Å. The site of O that holds F is of kind 2 of 2, which has 3 Zr at 2.05 to 2.16 Å in the perfect crystal.", "r²SCAN": -1.48, "HSE06": -1.57, "PBEsol": -1.35}, {"member": "F_O–Ga_Zr(0)", "note": "The F has 2 Zr at 2.19 to 2.26 Å, 1 Ga at 2.32 Å and 5 O at 2.59 to 2.80 Å. The site of O that holds F is of kind 2 of 2, which has 3 Zr at 2.05 to 2.16 Å in the perfect crystal.", "r²SCAN": -0.98, "HSE06": -1.02, "PBEsol": -0.97}, {"member": "F_O–Ge_Zr(+1)", "note": "The F has 2 Zr at 2.20 to 2.27 Å, 1 Ge at 2.39 Å and 5 O at 2.60 to 2.80 Å. The site of O that holds F is of kind 2 of 2, which has 3 Zr at 2.05 to 2.16 Å in the perfect crystal.", "r²SCAN": -0.91, "HSE06": -0.94, "PBEsol": -0.89}, {"member": "F_O–Ge_Zr(-1)", "note": "The F has 2 Zr at 2.08 to 2.21 Å, 1 Ge at 2.38 Å and 1 O at 2.47 Å. The site of O that holds F is of kind 2 of 2, which has 3 Zr at 2.05 to 2.16 Å in the perfect crystal.", "r²SCAN": -1.22, "HSE06": -1.26, "PBEsol": -1.11}, {"member": "F_O–H_i(0)", "note": "The F has 3 Zr at 2.17 to 2.31 Å and 6 O at 2.54 to 2.81 Å. The site of O that holds F is of kind 2 of 2, which has 3 Zr at 2.05 to 2.16 Å in the perfect crystal.", "r²SCAN": -0.55, "HSE06": -0.56, "PBEsol": -0.5}, {"member": "F_O–Hf_Zr(+1)", "note": "The F has 1 Hf at 2.15 Å, 2 Zr at 2.21 to 2.31 Å and 6 O at 2.51 to 2.78 Å. The site of O that holds F is of kind 2 of 2, which has 3 Zr at 2.05 to 2.16 Å in the perfect crystal.", "r²SCAN": 0.02, "HSE06": 0.0, "PBEsol": 0.02}, {"member": "F_O–La_Zr(0)", "note": "The F has 2 Zr at 2.19 Å, 1 La at 2.46 Å and 6 O at 2.65 to 2.78 Å. The site of O that holds F is of kind 2 of 2, which has 3 Zr at 2.05 to 2.16 Å in the perfect crystal.", "r²SCAN": -0.46, "HSE06": -0.48, "PBEsol": -0.44}, {"member": "F_O–Mg_Zr(-1)", "note": "The F has 1 Mg at 2.17 Å, 2 Zr at 2.17 to 2.26 Å and 4 O at 2.57 to 2.78 Å. The site of O that holds F is of kind 2 of 2, which has 3 Zr at 2.05 to 2.16 Å in the perfect crystal.", "r²SCAN": -0.92, "HSE06": -0.98, "PBEsol": -0.88}, {"member": "F_O–N_O(0)", "note": "The F has 3 Zr at 2.13 to 2.32 Å, 1 N at 2.55 Å and 3 O at 2.55 to 2.74 Å. The site of O that holds F is of kind 2 of 2, which has 3 Zr at 2.05 to 2.16 Å in the perfect crystal. The site of O that holds N is of kind 1 of 2, which has 4 Zr at 2.15 to 2.27 Å in the perfect crystal.", "r²SCAN": -0.39, "HSE06": -0.41, "PBEsol": -0.36}, {"member": "F_O–Sc_Zr(0)", "note": "The F has 2 Zr at 2.16 to 2.28 Å, 1 Sc at 2.18 Å and 4 O at 2.53 to 2.77 Å. The site of O that holds F is of kind 2 of 2, which has 3 Zr at 2.05 to 2.16 Å in the perfect crystal.", "r²SCAN": -0.47, "HSE06": -0.48, "PBEsol": -0.46}, {"member": "F_O–Si_Zr(+1)", "note": "The F has 2 Zr at 2.15 to 2.24 Å, 3 O at 2.57 to 2.75 Å and 1 Si at 2.59 Å. The site of O that holds F is of kind 2 of 2, which has 3 Zr at 2.05 to 2.16 Å in the perfect crystal.", "r²SCAN": -1.08, "HSE06": -1.13, "PBEsol": -1.04}, {"member": "F_O–Si_Zr(-1)", "note": "The F has 3 Zr at 2.19 to 2.29 Å, 3 O at 2.44 to 2.59 Å and 1 Si at 2.71 Å. The site of O that holds F is of kind 1 of 2, which has 4 Zr at 2.15 to 2.27 Å in the perfect crystal.", "r²SCAN": -0.86, "HSE06": -0.91, "PBEsol": -0.76}, {"member": "F_O–Sr_Zr(-1)", "note": "The F has 2 Zr at 2.09 to 2.23 Å, 1 Sr at 2.31 Å and 3 O at 2.45 to 2.69 Å. The site of O that holds F is of kind 2 of 2, which has 3 Zr at 2.05 to 2.16 Å in the perfect crystal.", "r²SCAN": -0.65, "HSE06": -0.68, "PBEsol": -0.61}, {"member": "F_O–Ti_Zr(+1)", "note": "The F has 1 Ti at 2.14 Å, 2 Zr at 2.21 to 2.30 Å and 5 O at 2.48 to 2.75 Å. The site of O that holds F is of kind 2 of 2, which has 3 Zr at 2.05 to 2.16 Å in the perfect crystal.", "r²SCAN": -0.48, "HSE06": -0.47, "PBEsol": -0.47}, {"member": "F_O–Y_Zr(0)", "note": "The F has 2 Zr at 2.13 to 2.27 Å, 1 Y at 2.24 Å and 4 O at 2.51 to 2.76 Å. The site of O that holds F is of kind 2 of 2, which has 3 Zr at 2.05 to 2.16 Å in the perfect crystal.", "r²SCAN": -0.24, "HSE06": -0.26, "PBEsol": -0.22}, {"member": "F_O–v_O(+1)", "note": "The F has 3 Zr at 2.17 to 2.30 Å and 6 O at 2.50 to 2.80 Å. The empty site of O is of kind 1 of 2, which has 4 Zr at 2.15 to 2.27 Å in the perfect crystal. The site of O that holds F is of kind 2 of 2, which has 3 Zr at 2.05 to 2.16 Å in the perfect crystal.", "r²SCAN": -0.09, "HSE06": -0.1, "PBEsol": -0.08}, {"member": "F_O–v_O(-1)", "note": "The F has 3 Zr at 2.13 to 2.28 Å and 3 O at 2.54 to 2.71 Å. The empty site of O is of kind 1 of 2, which has 4 Zr at 2.15 to 2.27 Å in the perfect crystal. The site of O that holds F is of kind 2 of 2, which has 3 Zr at 2.05 to 2.16 Å in the perfect crystal.", "r²SCAN": -0.65, "HSE06": -0.77, "PBEsol": -0.56}, {"member": "F_O–v_Zr(-3)", "note": "The F has 2 Zr at 2.08 to 2.18 Å and 2 O at 2.52 to 2.69 Å. The site of O that holds F is of kind 2 of 2, which has 3 Zr at 2.05 to 2.16 Å in the perfect crystal.", "r²SCAN": -1.84, "HSE06": -1.89, "PBEsol": -1.76}, {"member": "F_i(-1)", "note": "The F has 3 Zr at 2.18 to 2.44 Å and 6 O at 2.28 to 2.62 Å. A list of an atom's neighbours stops at twelve or fourteen, and may skip mere contacts, so more atoms can lie within its range of lengths.", "r²SCAN": -1.95, "HSE06": -2.03, "PBEsol": -1.86}, {"member": "F_i–H_i(0)", "note": "The F has 3 Zr at 2.14 to 2.42 Å and 6 O at 2.27 to 2.63 Å. A list of an atom's neighbours stops at twelve or fourteen, and may skip mere contacts, so more atoms can lie within its range of lengths.", "r²SCAN": -1.65, "HSE06": -1.7, "PBEsol": -1.57}, {"member": "Ga_Zr–F_i(-2)", "note": "The F has 3 Zr at 2.17 to 2.46 Å, 7 O at 2.38 to 2.80 Å and 1 Ga at 2.69 Å. The empty site of O is of kind 2 of 2, which has 3 Zr at 2.05 to 2.16 Å in the perfect crystal.", "r²SCAN": -1.83, "HSE06": -1.91, "PBEsol": -1.75}, {"member": "Ga_Zr–F_i(0)", "note": "The F has 2 Zr at 2.15 to 2.19 Å, 7 O at 2.40 to 2.79 Å and 1 Ga at 2.52 Å. The site of O that holds F is of kind 2 of 2, which has 3 Zr at 2.05 to 2.16 Å in the perfect crystal.", "r²SCAN": -1.27, "HSE06": -1.31, "PBEsol": -1.21}, {"member": "Ge_Zr–F_i(-1)", "note": "The F has 3 Zr at 2.17 to 2.45 Å, 7 O at 2.39 to 2.77 Å and 1 Ge at 2.71 Å. The empty site of O is of kind 2 of 2, which has 3 Zr at 2.05 to 2.16 Å in the perfect crystal.", "r²SCAN": -1.65, "HSE06": -1.72, "PBEsol": -1.57}, {"member": "Ge_Zr–F_i(-3)", "note": "The F has 3 Zr at 2.20 to 2.65 Å and 6 O at 2.32 to 2.75 Å.", "r²SCAN": -2.51, "HSE06": -2.6, "PBEsol": -2.4}, {"member": "Hf_Zr–F_i(-1)", "note": "The F has 3 Zr at 2.18 to 2.44 Å and 6 O at 2.28 to 2.63 Å.", "r²SCAN": -1.94, "HSE06": -2.02, "PBEsol": -1.85}, {"member": "La_Zr–F_i(-2)", "note": "The F has 3 Zr at 2.25 to 2.81 Å, 8 O at 2.38 to 2.87 Å and 1 La at 2.48 Å.", "r²SCAN": -1.87, "HSE06": -1.95, "PBEsol": -1.78}, {"member": "Nb_Zr–F_i(0)", "note": "The F has 4 Zr at 2.15 to 2.74 Å and 7 O at 2.30 to 2.73 Å.", "r²SCAN": -1.97, "HSE06": -2.05, "PBEsol": -1.86}, {"member": "Si_Zr–F_i(-1)", "note": "The F has 1 Si at 1.54 Å.", "r²SCAN": -0.54, "HSE06": -0.62, "PBEsol": -0.47}, {"member": "Sr_Zr–F_i(-3)", "note": "The F has 3 Zr at 2.23 to 2.80 Å, 8 O at 2.39 to 2.85 Å and 1 Sr at 2.49 Å.", "r²SCAN": -2.17, "HSE06": -2.27, "PBEsol": -2.07}, {"member": "Ti_Zr–F_i(-1)", "note": "The F has 3 Zr at 2.22 to 2.34 Å and 6 O at 2.29 to 2.63 Å.", "r²SCAN": -1.79, "HSE06": -1.86, "PBEsol": -1.71}, {"member": "Y_Zr–F_i(-2)", "note": "The F has 2 Zr at 2.22 to 2.28 Å, 7 O at 2.35 to 2.78 Å and 1 Y at 2.43 Å.", "r²SCAN": -2.01, "HSE06": -2.11, "PBEsol": -1.92}], "agreement": {"margin": 0.1, "all methods": {"on_each_member's_sign": {"agree": 40, "disagree": 0, "too_close_to_tell": 2}, "on_each_pair's_order": {"agree": 767, "disagree": 0, "too_close_to_tell": 94}}, "HSE06 against r²SCAN": {"on_each_member's_sign": {"agree": 40, "disagree": 0, "too_close_to_tell": 2}, "on_each_pair's_order": {"agree": 781, "disagree": 0, "too_close_to_tell": 80}, "mean_difference": -0.0531, "mean_absolute_difference_as_percent_of_the_mean_size": 4.6, "mean_absolute_difference_in_changes_between_members_as_percent_of_their_mean_size": 4.9}, "PBEsol against r²SCAN": {"on_each_member's_sign": {"agree": 40, "disagree": 0, "too_close_to_tell": 2}, "on_each_pair's_order": {"agree": 772, "disagree": 0, "too_close_to_tell": 89}, "mean_difference": 0.0617, "mean_absolute_difference_as_percent_of_the_mean_size": 5.3, "mean_absolute_difference_in_changes_between_members_as_percent_of_their_mean_size": 5.3}}}]}